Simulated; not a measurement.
{"series": "Adsorption of Ta(NMe2)5 on hydroxylated HfO₂", "what_changes": "its form and face", "about": "These values are gathered from the members' own records, and the series may have further members that aren't given here. A pair of members is compared in the methods that have both. The methods disagree on it if two put it in opposite orders, each by more than any stated margin, and it's otherwise too close to tell if one is within that margin. Signs are counted likewise. A percentage is null where the mean size is within the margin. Agreement between methods doesn't show that they're right.", "quantities": [{"quantity": "adsorption energy, in eV", "methods_and_checks": ["Plane-wave PAW DFT, with one adsorbate in a periodic slab's cell. A learned potential proposed the poses, r²SCAN+rVV10 relaxed the best, and the other functionals took its lowest structure, which they relaxed again on metals and left as it was elsewhere, so another form may be lower in them. Each value is for the lowest structure found in which the adsorbate stays whole, counted from the clean slab and the free adsorbate, and is negative for binding. A member that reacted in every start, or in effect in its lowest structure, is missing. Reactions weren't searched for and no barrier was calculated, so a member with no remark on a lower product may be only metastable too. Members can also differ in their cell, as each one's coverage shows, and unlike surfaces in their slab's thickness and in how fully they're ended."], "members": [{"member": "hydroxylated monoclinic HfO₂(-111), with 2.3 terminal OH and 2.3 bridging OH per nm²", "note": "0.8 per nm²; Ta bonded to the surface's O at 2.29 Å, hydrogen-bonded; the search also met a lower product of a reaction, at -2.34 eV in r²SCAN+rVV10; its class is unchecked against measurements", "r²SCAN+rVV10": -1.55, "rev-vdW-DF2": -1.1, "RPBE-D3": -1.23, "HSE06-D3": -1.71, "ωB97M-V": -1.62}, {"member": "hydroxylated monoclinic HfO₂(001), with 7.6 bridging OH per nm²", "note": "0.9 per nm²; H partly bonded to the surface's Hf at 2.57 Å; its class is unchecked against measurements", "r²SCAN+rVV10": -1.21, "rev-vdW-DF2": -0.91, "RPBE-D3": -1.17, "HSE06-D3": -1.39, "ωB97M-V": -1.34}, {"member": "amorphous HfO₂ with 6.7 OH per nm²", "note": "0.8 per nm²; Ta bonded to the surface's O at 2.05 Å, hydrogen-bonded, with 1 Hf–O bond of the slab opened; its class is unchecked against measurements", "r²SCAN+rVV10": -1.74, "rev-vdW-DF2": -1.39, "RPBE-D3": -1.43, "HSE06-D3": -1.76, "ωB97M-V": -1.84}], "agreement": {"margin": 0.05, "all methods": {"on_each_member's_sign": {"agree": 3, "disagree": 0}, "on_each_pair's_order": {"agree": 2, "disagree": 0, "too_close_to_tell": 1}}, "rev-vdW-DF2 against r²SCAN+rVV10": {"on_each_member's_sign": {"agree": 3, "disagree": 0}, "on_each_pair's_order": {"agree": 3, "disagree": 0}, "mean_difference": 0.367, "mean_absolute_difference_as_percent_of_the_mean_size": 24.4, "mean_absolute_difference_in_changes_between_members_as_percent_of_their_mean_size": 28.3}, "RPBE-D3 against r²SCAN+rVV10": {"on_each_member's_sign": {"agree": 3, "disagree": 0}, "on_each_pair's_order": {"agree": 3, "disagree": 0}, "mean_difference": 0.223, "mean_absolute_difference_as_percent_of_the_mean_size": 14.9, "mean_absolute_difference_in_changes_between_members_as_percent_of_their_mean_size": 52.8}, "HSE06-D3 against r²SCAN+rVV10": {"on_each_member's_sign": {"agree": 3, "disagree": 0}, "on_each_pair's_order": {"agree": 2, "disagree": 0, "too_close_to_tell": 1}, "mean_difference": -0.12, "mean_absolute_difference_as_percent_of_the_mean_size": 8.0, "mean_absolute_difference_in_changes_between_members_as_percent_of_their_mean_size": 30.2}, "ωB97M-V against r²SCAN+rVV10": {"on_each_member's_sign": {"agree": 3, "disagree": 0}, "on_each_pair's_order": {"agree": 3, "disagree": 0}, "mean_difference": -0.1, "mean_absolute_difference_as_percent_of_the_mean_size": 6.7, "mean_absolute_difference_in_changes_between_members_as_percent_of_their_mean_size": 11.3}}}]}